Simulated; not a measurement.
{"formula": "Ta3S5", "space_group": "P1", "property": "Bader charges", "method": {"name": "r²SCAN, with Bader's analysis of the density", "program": "our DFT code", "known_error": "In our tests on over 100 crystals, our DFT code's and VASP's mean charges of an element differed by 0.01 e in the median, and by about 0.3 e at most, in perchlorates, where our DFT code's match a calculation with all the electrons."}, "notes": ["Sites are numbered by element in the order of the structure's list, and are given only where an element's atoms differ by 0.05 e or more.", "A Bader charge is not an oxidation state: in a salt it's usually smaller, and in an alloy it also counts how the atoms share the space.", "Our own script averages the atoms' charges, and gives any maximum of the density on a bond between two like atoms of a non-metal or metalloid to those atoms.", "Electrons between the atoms, as in an electride, count as an atom's unless the density has a maximum there.", "The values leave out spin–orbit coupling."], "caution": "The crystal's structure or ground state is in some doubt; see the notes after the results.", "structure": {"cell": {"a": 7.875, "b": 8.832, "c": 9.192, "alpha": 93.97, "beta": 95.14, "gamma": 113.4}, "sites": [["Ta", "1a", 0, 0, 0], ["Ta", "1a", 0.0306, 0.8968, 0.5038], ["Ta", "1a", 0.1412, 0.3086, 0.6042], ["Ta", "1a", 0.233, 0.7051, 0.703], ["Ta", "1a", 0.3391, 0.1039, 0.8016], ["Ta", "1a", 0.4346, 0.5026, 0.8957], ["Ta", "1a", 0.544, 0.908, 0.0031], ["Ta", "1a", 0.5924, 0.3949, 0.5974], ["Ta", "1a", 0.6381, 0.303, 0.1068], ["Ta", "1a", 0.7394, 0.7068, 0.2016], ["Ta", "1a", 0.8385, 0.1032, 0.3004], ["Ta", "1a", 0.9357, 0.5042, 0.4033], ["S", "1a", 0.0038, 0.0539, 0.7336], ["S", "1a", 0.0452, 0.9534, 0.249], ["S", "1a", 0.1065, 0.4529, 0.8319], ["S", "1a", 0.1321, 0.3565, 0.3424], ["S", "1a", 0.2078, 0.8539, 0.9343], ["S", "1a", 0.2295, 0.7528, 0.4433], ["S", "1a", 0.3038, 0.2536, 0.0315], ["S", "1a", 0.3251, 0.1427, 0.5354], ["S", "1a", 0.4119, 0.6562, 0.1267], ["S", "1a", 0.431, 0.5672, 0.6347], ["S", "1a", 0.5085, 0.0504, 0.2313], ["S", "1a", 0.5318, 0.9544, 0.7408], ["S", "1a", 0.6016, 0.4526, 0.3321], ["S", "1a", 0.6411, 0.354, 0.8483], ["S", "1a", 0.704, 0.8527, 0.4275], ["S", "1a", 0.7321, 0.7473, 0.9325], ["S", "1a", 0.8046, 0.2512, 0.5308], ["S", "1a", 0.8382, 0.1702, 0.0401], ["S", "1a", 0.8986, 0.6492, 0.6347], ["S", "1a", 0.933, 0.5556, 0.1444]], "relaxed_in": "r²SCAN", "starting_structure": "a guess, made by putting other elements into another crystal's structure, and relaxing or resizing it with learned potentials"}, "values": {"mean_charges_e": {"Ta": 1.71, "S": -1.03}, "charges_of_unlike_sites_e": {"Ta1": 1.96, "Ta2": 1.66, "Ta3": 1.63, "Ta4": 1.7, "Ta5": 1.62, "Ta6": 1.63, "Ta7": 1.67, "Ta8": 1.94, "Ta9": 1.67, "Ta10": 1.68, "Ta11": 1.67, "Ta12": 1.72, "S1": -1.06, "S2": -1.1, "S3": -0.95, "S4": -0.98, "S5": -1.05, "S6": -0.92, "S7": -1.05, "S8": -1.1, "S9": -0.93, "S10": -1.09, "S11": -0.94, "S12": -0.97, "S13": -1.06, "S14": -1.11, "S15": -0.94, "S16": -1.12, "S17": -1.06, "S18": -1.1, "S19": -1.08, "S20": -0.96}, "mean_basin_volumes_Å3": {"Ta": 13.0, "S": 21.2}}, "ground_state": {"method": "r²SCAN", "program": "our DFT code", "energy_above_hull_meV_per_atom": 0, "magnetic_order": "none"}, "notes_on_the_results": {"notes": ["The remaining notes are on the crystal's structure and ground state.", "The ground state's bands, in r²SCAN, touch or overlap only slightly, and that functional can close a real gap."]}, "run_times": {"this_property": ["Our DFT code, r²SCAN single point with Bader charges (32 atoms, 180 k-points): 1.9 min on 16 vCPUs (AMD EPYC)."]}}